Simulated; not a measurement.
{"material": "Cmc2₁ Ca₃Ti₂O₇(100) on Cm InGa₃N₄(010) [wurtzite (11-20)]", "family": "junctions of semiconductors and insulators", "design": {"substrate": "InGa3N4", "film": "Ca3Ti2O7", "fit": 1}, "method": "One abrupt interface between two stoichiometric slabs in vacuum, at 0 K, with the film strained to the substrate. Indices are on the axes of each space group's standard setting. Each crystal was relaxed beforehand in r²SCAN+rVV10 in VASP. The learned potential PET-MAD ranked its faces and endings, and with D3 chose the arrangement, and but for magnetic metals and some other magnets set the film's thinning and inner displacements and each slab's far face, which DFT holds as they are. r²SCAN+rVV10 in our DFT code (PAW, 480 eV, dipole correction) relaxed up to 6 Å on each side of the interface, and the same atoms of each slab alone, for up to three pairs of endings. The values are those of the pair with the highest work of separation less the cost of its two cuts, which is the potential's less what the bare slabs gain in DFT. Band edges are those of the unstrained bulk crystals in HSE06, plus any spin–orbit shift from r²SCAN in VASP, lined up by the atoms' potentials in each slab's middle, and followed to the interface along any field there.", "check_against_measurements": {"summary": "The valence offsets were compared with published measurements on 103 pairs, whatever face was measured, and the conduction offsets on 40, many of them derived from measured gaps. They were 0.91 and 0.93 eV off (root mean square). Half of the valence offsets were within 0.38 eV, but 19 missed by over 1 eV, and the worst by 3.9 eV. Sorted afterwards, those with a face that is said to be made neutral by a partly filled plane, or with a warning of a field, did no better than predicting no change, and those with a gap of over 6 eV were about 1.2 eV off. The work and the dipole are unchecked. About a fifth of the library was added after this comparison: most of its magnets, ordered alloys and semimetals, every crystal of over 24 atoms, and those with Pr, Nd or a noble gas.", "properties": {"valence offset": {"bar": "missed, with a mean error in a change of 0.92 eV, against a bar of 0.35 and 1.76 for predicting no change", "least_change_taken_as_resolved": "0.95 eV"}, "conduction offset": {"bar": "missed, with a mean error in a change of 0.70 eV, against a bar of 0.35 and 1.42 for predicting no change", "least_change_taken_as_resolved": "0.95 eV"}}}, "known_limit": "Our DFT code often warns that a k-mesh, which is shifted off Γ, lacks the crystal's symmetry. For 107 bulk crystals with that warning, the HSE06 gaps were within 0.1 eV of VASP's. Its effect on the slabs is untested.", "warnings": ["InGa₃N₄ is a small ordered cell, which stands for a crystal whose mixed atoms are usually disordered. Its gap and band edges may differ from a random one's by a few tenths of an eV.", "Nothing tests how far the two crystals would react in time, or whether this interface could be grown. Other faces, endings or oxygen contents can give very different values."], "substrate": {"formula": "InGa3N4", "space_group": "Cm", "lattice_lengths_A": [12.058, 3.263, 5.677], "face": "(010)", "cells_in_the_ending": 1, "outer_planes_before_relaxing": "InGa₃N₄, InGa₃N₄ at 1.6 Å", "on_the_relaxed_bare_face": "each element's outermost atom lies at a depth of 0.0 Å for N, 0.1 Å for In and 0.4 Å for Ga", "hse06_gap_eV": 2.19, "r2scan_rvv10_gap_without_spin_orbit_coupling_eV": 1.36, "spin_orbit_coupling_included": true, "bare_ionisation_energy_eV": 6.17, "bare_electron_affinity_eV": 3.99}, "film": {"formula": "Ca3Ti2O7", "space_group": "Cmc2_1", "lattice_lengths_A": [19.41, 5.4, 5.436], "face": "(100)", "cells_in_the_ending": 1, "outer_planes_before_relaxing": "Ca₂O₂, Ti₂O₂ at 1.8 Å, O₂ at 2.2 Å", "on_the_relaxed_bare_face": "each element's outermost atom lies at a depth of 0.0 Å for O, 0.2 Å for Ca and 1.8 Å for Ti", "note": "The lattice lengths are the unstrained crystal's, and the bare levels the strained film's.", "hse06_gap_eV": 4.03, "r2scan_rvv10_gap_without_spin_orbit_coupling_eV": 2.87, "spin_orbit_coupling_included": false, "bare_ionisation_energy_eV": 5.36, "bare_electron_affinity_eV": 1.33}, "fit": "2 cells of Ca₃Ti₂O₇(100) on 1 of InGa₃N₄(010), with [001] along [001], in 60.5 Å² and 208 atoms; the film is strained by +4.4% and −1.2% in the plane and −1.0% along its normal", "values": {"valence_offset_eV": -2.38, "conduction_offset_eV": -0.54, "work_of_separation_J_per_m2": 2.27, "shortest_distance_across_A": 2.02, "interface_dipole_eV": -3.19, "alignment": "staggered (type II), with the lower conduction edge in Ca₃Ti₂O₇ and the higher valence edge in InGa₃N₄"}, "standard_errors": {}, "definitions": {"valence_offset_eV": "The film's valence edge less the substrate's.", "conduction_offset_eV": "The film's conduction edge less the substrate's.", "work_of_separation_J_per_m2": "The energy to part the interface into two relaxed slabs, with the film still strained.", "shortest_distance_across_A": "The shortest distance between an atom of the substrate and one of the film.", "interface_dipole_eV": "How far joining raises the film's levels against the substrate's, from where a common vacuum level puts them."}, "search": ["the learned potential PET-MAD, with D3's dispersion, relaxed 32 placings, and has a work of separation of 2.27 J/m² for this one", "InGa₃N₄ ends, before relaxing and in one cell of its face, in InGa₃N₄, InGa₃N₄ at 1.6 Å", "Ca₃Ti₂O₇ ends, before relaxing and in one cell of its face, in Ca₂O₂, Ti₂O₂ at 1.8 Å, O₂ at 2.2 Å", "InGa₃N₄'s indices are on its ordered cell's axes, and its (010) is the (11-20) face of its parent wurtzite"], "other_endings": [], "bonding": "shortest distance across 2.02 Å (O–Ga, the film's atom first); contacts within 1.17 times their covalent radii and 0.7 Å of both atoms' shortest: O–Ga 5.0 per nm² at 2.02–2.03 Å, O–In 1.7 per nm² at 2.12 Å, Ca–N 6.6 per nm² at 2.22–2.32 Å", "structure": {"cell_A": [[5.677, 0.0, 0.0], [0.051, 10.665, 0.0], [0.0, 0.0, 53.76]], "symbols": "In Ga Ga Ga N N N N In Ga Ga Ga N N N N In Ga Ga Ga N N N N In Ga Ga Ga N N N N In Ga Ga Ga N N N N In Ga Ga Ga N N N N In Ga Ga Ga N N N N In Ga Ga Ga N N N N In Ga Ga Ga N N N N In Ga Ga Ga N N N N In Ga Ga Ga N N N N In Ga Ga Ga N N N N In Ga Ga Ga N N N N In Ga Ga Ga N N N N O O Ca Ca O O Ti Ti O O Ca Ca O O O O Ti Ti O O Ca Ca O O O O Ca Ca O O Ti Ti O O Ca Ca O O O O Ti Ti O O Ca Ca O O O O Ca Ca O O Ti Ti O O Ca Ca O O O O Ti Ti O O Ca Ca O O O O Ca Ca O O Ti Ti O O Ca Ca O O O O Ti Ti O O Ca Ca O O", "substrate_atoms": 112, "positions_from_the_learned_potential_A": [[2.76, 5.26, 6.87], [1.18, 2.55, 7.18], [2.64, 10.59, 7.15], [1.16, 7.87, 7.23], [2.9, 3.23, 6.93], [0.99, 0.77, 6.72], [2.8, 8.75, 7.06], [0.87, 6.09, 6.88], [5.63, 0.02, 8.4], [3.83, 8.04, 8.53], [5.7, 5.36, 8.46], [3.82, 2.66, 8.51], [5.69, 8.57, 8.59], [3.92, 6.1, 8.42], [0.02, 3.35, 8.52], [3.65, 0.7, 8.54], [2.88, 5.35, 10.12], [0.97, 2.7, 10.19], [2.79, 0.01, 10.18], [0.98, 7.96, 10.2], [2.87, 3.22, 10.17], [1.02, 0.77, 10.11], [2.85, 8.67, 10.19], [0.86, 6.0, 10.15], [0.0, 0.0, 11.78], [3.82, 8.04, 11.78], [5.67, 5.35, 11.78], [3.78, 2.62, 11.78], [0.04, 8.54, 11.78], [3.91, 6.12, 11.78], [5.66, 3.35, 11.78], [3.67, 0.67, 11.78], [2.87, 5.33, 13.42], [0.95, 2.71, 13.42], [2.81, 0.02, 13.42], [0.97, 7.96, 13.42], [2.86, 3.21, 13.42], [1.05, 0.78, 13.42], [2.85, 8.68, 13.42], [0.86, 6.0, 13.42], [0.0, 0.0, 15.05], [3.82, 8.04, 15.05], [5.67, 5.35, 15.05], [3.78, 2.62, 15.05], [0.04, 8.54, 15.05], [3.91, 6.12, 15.05], [5.66, 3.35, 15.05], [3.67, 0.67, 15.05], [2.87, 5.33, 16.68], [0.95, 2.71, 16.68], [2.81, 0.02, 16.68], [0.97, 7.96, 16.68], [2.86, 3.21, 16.68], [1.05, 0.78, 16.68], [2.85, 8.68, 16.68], [0.86, 6.0, 16.68], [0.0, 0.0, 18.31], [3.82, 8.04, 18.31], [5.67, 5.35, 18.31], [3.78, 2.62, 18.31], [0.04, 8.54, 18.31], [3.91, 6.12, 18.31], [5.66, 3.35, 18.31], [3.67, 0.67, 18.31], [2.87, 5.33, 19.94], [0.95, 2.71, 19.94], [2.81, 0.02, 19.94], [0.97, 7.96, 19.94], [2.86, 3.21, 19.94], [1.05, 0.78, 19.94], [2.85, 8.68, 19.94], [0.86, 6.0, 19.94], [0.0, 0.0, 21.58], [3.82, 8.04, 21.58], [5.67, 5.35, 21.58], [3.78, 2.62, 21.58], [0.04, 8.54, 21.58], [3.91, 6.12, 21.58], [5.66, 3.35, 21.58], [3.67, 0.67, 21.58], [2.87, 5.33, 23.21], [0.95, 2.71, 23.21], [2.81, 0.02, 23.21], [0.97, 7.96, 23.21], [2.86, 3.21, 23.21], [1.05, 0.78, 23.21], [2.85, 8.68, 23.21], [0.86, 6.0, 23.21], [0.01, 0.0, 24.85], [3.81, 8.04, 24.84], [5.67, 5.35, 24.84], [3.78, 2.63, 24.83], [5.72, 8.54, 24.81], [3.9, 6.11, 24.86], [5.65, 3.35, 24.8], [3.68, 0.67, 24.82], [2.88, 5.36, 26.54], [0.93, 2.73, 26.43], [2.84, 0.03, 26.47], [0.96, 7.96, 26.45], [2.82, 3.24, 26.44], [1.08, 0.8, 26.48], [2.84, 8.68, 26.48], [0.87, 6.01, 26.47], [5.7, 10.65, 28.03], [3.88, 7.99, 28.03], [5.62, 5.3, 28.03], [3.82, 2.63, 28.0], [5.69, 8.56, 27.98], [3.91, 6.11, 28.2], [5.6, 3.37, 27.95], [3.7, 0.73, 28.03], [3.19, 0.67, 47.04], [0.37, 2.57, 47.04], [0.92, 0.36, 46.82], [3.77, 2.89, 46.82], [5.08, 9.88, 45.49], [2.21, 4.03, 45.49], [3.49, 0.3, 45.22], [0.67, 2.96, 45.22], [1.67, 1.38, 44.88], [4.51, 1.86, 44.89], [3.13, 2.92, 43.27], [0.27, 0.33, 43.27], [0.64, 3.36, 43.29], [3.52, 10.55, 43.29], [4.55, 1.83, 41.69], [1.71, 1.41, 41.7], [0.65, 2.94, 41.38], [3.47, 0.29, 41.38], [2.18, 4.06, 41.12], [5.04, 9.85, 41.12], [3.71, 2.93, 39.7], [0.84, 0.31, 39.7], [0.4, 2.6, 39.5], [3.22, 0.66, 39.5], [3.23, 3.32, 37.49], [0.44, 10.6, 37.49], [0.85, 2.97, 37.29], [3.69, 0.27, 37.29], [5.0, 1.86, 35.87], [2.16, 1.39, 35.87], [3.48, 2.96, 35.61], [0.64, 0.28, 35.61], [1.72, 4.08, 35.29], [4.58, 9.83, 35.3], [3.08, 0.24, 33.7], [0.28, 3.02, 33.67], [0.58, 0.69, 33.71], [3.54, 2.6, 33.69], [4.63, 9.84, 32.01], [1.81, 4.13, 32.04], [0.4, 0.29, 31.83], [3.32, 2.86, 31.8], [2.15, 1.47, 31.75], [4.98, 1.83, 31.52], [3.14, 0.16, 30.15], [0.79, 2.96, 30.06], [0.78, 0.11, 29.98], [3.13, 3.12, 29.81], [3.22, 6.01, 47.04], [0.4, 7.91, 47.04], [0.94, 5.69, 46.82], [3.79, 8.22, 46.82], [5.05, 4.55, 45.49], [2.24, 9.36, 45.49], [3.51, 5.63, 45.22], [0.69, 8.29, 45.22], [1.7, 6.72, 44.88], [4.54, 7.19, 44.89], [3.15, 8.25, 43.27], [0.29, 5.66, 43.27], [0.67, 8.7, 43.29], [3.49, 5.22, 43.29], [4.57, 7.16, 41.69], [1.73, 6.74, 41.7], [0.67, 8.28, 41.38], [3.49, 5.62, 41.38], [2.2, 9.39, 41.12], [5.01, 4.52, 41.12], [3.73, 8.26, 39.7], [0.87, 5.64, 39.7], [0.43, 7.93, 39.5], [3.24, 5.99, 39.5], [3.25, 8.66, 37.49], [0.42, 5.27, 37.49], [0.88, 8.31, 37.29], [3.72, 5.6, 37.29], [5.03, 7.19, 35.87], [2.19, 6.73, 35.87], [3.51, 8.3, 35.61], [0.67, 5.61, 35.61], [1.74, 9.41, 35.29], [4.56, 4.5, 35.3], [3.1, 5.56, 33.68], [0.31, 8.31, 33.68], [0.61, 5.98, 33.68], [3.56, 7.9, 33.69], [4.62, 4.5, 31.95], [1.83, 9.45, 32.11], [0.43, 5.64, 31.78], [3.35, 8.22, 31.81], [2.16, 6.8, 31.7], [5.02, 7.17, 31.53], [3.17, 5.42, 30.18], [0.85, 8.23, 30.08], [0.76, 5.45, 29.85], [3.19, 8.53, 29.84]], "relaxed_positions_A": [[2.76, 5.26, 6.87], [1.18, 2.55, 7.18], [2.64, 10.59, 7.15], [1.16, 7.87, 7.23], [2.9, 3.23, 6.93], [0.99, 0.77, 6.72], [2.8, 8.75, 7.06], [0.87, 6.09, 6.88], [5.63, 0.02, 8.4], [3.83, 8.04, 8.53], [5.7, 5.36, 8.46], [3.82, 2.66, 8.51], [5.69, 8.57, 8.59], [3.92, 6.1, 8.42], [0.02, 3.35, 8.52], [3.65, 0.7, 8.54], [2.88, 5.35, 10.12], [0.97, 2.7, 10.19], [2.79, 0.01, 10.18], [0.98, 7.96, 10.2], [2.87, 3.22, 10.17], [1.02, 0.77, 10.11], [2.85, 8.67, 10.19], [0.86, 6.0, 10.15], [0.0, 0.0, 11.78], [3.82, 8.04, 11.78], [5.67, 5.35, 11.78], [3.78, 2.62, 11.78], [0.04, 8.54, 11.78], [3.91, 6.12, 11.78], [5.66, 3.35, 11.78], [3.67, 0.67, 11.78], [2.87, 5.33, 13.42], [0.95, 2.71, 13.42], [2.81, 0.02, 13.42], [0.97, 7.96, 13.42], [2.86, 3.21, 13.42], [1.05, 0.78, 13.42], [2.85, 8.68, 13.42], [0.86, 6.0, 13.42], [0.0, 0.0, 15.05], [3.82, 8.04, 15.05], [5.67, 5.35, 15.05], [3.78, 2.62, 15.05], [0.04, 8.54, 15.05], [3.91, 6.12, 15.05], [5.66, 3.35, 15.05], [3.67, 0.67, 15.05], [2.87, 5.33, 16.68], [0.95, 2.71, 16.68], [2.81, 0.02, 16.68], [0.97, 7.96, 16.68], [2.86, 3.21, 16.68], [1.05, 0.78, 16.68], [2.85, 8.68, 16.68], [0.86, 6.0, 16.68], [0.0, 0.0, 18.31], [3.82, 8.04, 18.31], [5.67, 5.35, 18.31], [3.78, 2.62, 18.31], [0.04, 8.54, 18.31], [3.91, 6.12, 18.31], [5.66, 3.35, 18.31], [3.67, 0.67, 18.31], [2.87, 5.33, 19.94], [0.95, 2.71, 19.94], [2.81, 0.02, 19.94], [0.97, 7.96, 19.94], [2.86, 3.21, 19.94], [1.05, 0.78, 19.94], [2.85, 8.68, 19.94], [0.86, 6.0, 19.94], [0.0, 0.0, 21.58], [3.82, 8.04, 21.58], [5.67, 5.35, 21.58], [3.78, 2.62, 21.58], [0.04, 8.54, 21.58], [3.91, 6.12, 21.58], [5.66, 3.35, 21.58], [3.67, 0.67, 21.58], [2.87, 5.33, 23.21], [0.95, 2.71, 23.21], [2.81, 0.02, 23.21], [0.97, 7.96, 23.21], [2.86, 3.21, 23.21], [1.05, 0.78, 23.21], [2.85, 8.68, 23.21], [0.86, 6.0, 23.21], [0.01, 0.0, 24.84], [3.82, 8.04, 24.83], [5.67, 5.35, 24.83], [3.77, 2.63, 24.83], [5.72, 8.54, 24.81], [3.9, 6.11, 24.86], [5.65, 3.35, 24.8], [3.68, 0.67, 24.82], [2.87, 5.35, 26.54], [0.93, 2.72, 26.43], [2.84, 0.02, 26.47], [0.96, 7.96, 26.44], [2.81, 3.23, 26.45], [1.08, 0.8, 26.49], [2.84, 8.67, 26.48], [0.86, 6.0, 26.48], [5.7, 10.64, 28.03], [3.88, 7.98, 28.02], [5.61, 5.28, 28.02], [3.82, 2.62, 27.99], [5.7, 8.55, 27.99], [3.91, 6.1, 28.2], [5.6, 3.35, 27.95], [3.7, 0.72, 28.04], [3.2, 0.67, 47.04], [0.37, 2.57, 47.04], [0.92, 0.36, 46.83], [3.77, 2.88, 46.83], [5.08, 9.88, 45.5], [2.21, 4.03, 45.49], [3.49, 0.29, 45.23], [0.67, 2.95, 45.23], [1.68, 1.38, 44.89], [4.51, 1.85, 44.89], [3.13, 2.91, 43.28], [0.27, 0.33, 43.28], [0.65, 3.36, 43.29], [3.52, 10.55, 43.29], [4.55, 1.83, 41.7], [1.71, 1.41, 41.7], [0.65, 2.94, 41.38], [3.47, 0.29, 41.38], [2.18, 4.06, 41.13], [5.04, 9.85, 41.12], [3.71, 2.93, 39.7], [0.85, 0.3, 39.7], [0.41, 2.6, 39.51], [3.22, 0.66, 39.51], [3.23, 3.32, 37.49], [0.45, 10.6, 37.49], [0.86, 2.97, 37.3], [3.7, 0.27, 37.3], [5.01, 1.85, 35.88], [2.17, 1.39, 35.87], [3.49, 2.96, 35.62], [0.64, 0.28, 35.62], [1.72, 4.07, 35.3], [4.59, 9.83, 35.3], [3.06, 0.23, 33.7], [0.27, 3.02, 33.67], [0.59, 0.68, 33.73], [3.54, 2.6, 33.7], [4.62, 9.84, 32.02], [1.8, 4.12, 32.05], [0.39, 0.29, 31.84], [3.32, 2.86, 31.8], [2.14, 1.46, 31.76], [4.99, 1.84, 31.54], [3.14, 0.16, 30.16], [0.78, 2.95, 30.07], [0.78, 0.1, 30.0], [3.14, 3.12, 29.82], [3.22, 6.0, 47.04], [0.4, 7.9, 47.04], [0.94, 5.69, 46.83], [3.8, 8.22, 46.83], [5.05, 4.54, 45.5], [2.24, 9.36, 45.49], [3.52, 5.63, 45.23], [0.7, 8.29, 45.23], [1.7, 6.71, 44.89], [4.54, 7.19, 44.89], [3.16, 8.25, 43.28], [0.3, 5.66, 43.28], [0.67, 8.69, 43.29], [3.5, 5.21, 43.29], [4.58, 7.16, 41.7], [1.74, 6.74, 41.7], [0.68, 8.27, 41.38], [3.5, 5.62, 41.38], [2.21, 9.39, 41.13], [5.02, 4.52, 41.12], [3.74, 8.26, 39.7], [0.87, 5.64, 39.7], [0.43, 7.93, 39.51], [3.24, 5.99, 39.51], [3.26, 8.65, 37.49], [0.42, 5.26, 37.49], [0.88, 8.3, 37.3], [3.72, 5.6, 37.3], [5.03, 7.19, 35.88], [2.19, 6.72, 35.87], [3.51, 8.29, 35.62], [0.67, 5.61, 35.62], [1.75, 9.41, 35.3], [4.56, 4.49, 35.3], [3.09, 5.55, 33.68], [0.3, 8.31, 33.68], [0.62, 5.97, 33.7], [3.56, 7.9, 33.71], [4.61, 4.5, 31.97], [1.82, 9.44, 32.12], [0.42, 5.64, 31.78], [3.34, 8.22, 31.81], [2.16, 6.8, 31.71], [5.02, 7.18, 31.55], [3.17, 5.43, 30.18], [0.84, 8.23, 30.09], [0.75, 5.45, 29.86], [3.19, 8.53, 29.85]], "largest_force_eV_per_A": 0.01}, "run_times": ["structure search with the learned potential PET-MAD and D3 (208 atoms): 717 s on 16 vCPUs (AMD EPYC).", "r²SCAN+rVV10 potentials and edges of a bulk crystal in our DFT code, 2 runs (8 to 24 atoms): 9 to 13 s each on 16 vCPUs (AMD EPYC).", "HSE06 band edges of a bulk crystal in our DFT code (8 atoms): 9 s on 16 vCPUs (Intel Xeon).", "HSE06 band edges of a bulk crystal in our DFT code (24 atoms): 19 s on 60 vCPUs (AMD EPYC).", "r²SCAN+rVV10 relaxation of a slab in our DFT code, 3 runs (96 to 208 atoms): 61 to 869 s each on 16 vCPUs (AMD EPYC).", "r²SCAN+rVV10 single point of a slab in our DFT code, 3 runs (96 to 208 atoms): 46 to 251 s each on 16 vCPUs (AMD EPYC, Intel Xeon)."]}